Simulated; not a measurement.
{"property": "nucleation of a metal on a surface: a small cluster, flat against heaped", "metal": "Ir", "atoms": 2, "substrate": "Cu(111)", "series": ["Ir clusters on Cu(111), by the number of atoms", "Clusters of 2 atoms on Cu(111), by the metal", "Clusters of 2 Ir atoms, by the substrate"], "slab": "The slab was cut from the bulk crystal, and its lowest 32 atoms are held. Its cell has 64 atoms.", "method": "Plane-wave PAW DFT, with a dipole correction, a 3×3 k-mesh and 0.15 eV of Gaussian smearing, from which the energies are extrapolated to none. r²SCAN+rVV10 (cutoff 570 eV) chose the structures. RPBE (420 eV) and PBEsol (420 eV) relaxed those again wherever they give a value, with no wider search. Each of these has its own lattice constant. In the DFT code each final energy had a search for lower electronic states with collinear spins, which doesn't try every magnetic order. There is no spin–orbit, zero-point or thermal term, and no vibrations were calculated. The free atom is in each method's lowest state, which needn't be the real atom's.", "search": "The learned potentials PET-MAD-S v1.6.0 and PET-OMat-S v1.0.0 (with D3) relaxed 200 random, grown and altered starts, and any that split or came within 4.3 Å of its periodic image was dropped. r²SCAN+rVV10 at 450 eV on a 2×2 k-mesh shifted off Γ began to relax 4 of their low structures, and went on with 3, of which 2 had the full settings. A potential also chose some of the relaxations' steps, but every structure here ends on DFT's own forces (at most 0.06 eV/Å, or 0.08 in the other relaxed methods).", "definitions": "A cluster is heaped if an atom sits on top of others, or stands over 1.2 Å above one and clearly further from the slab, so an upright one counts. Any other is called flat, and can be tilted, puckered or even three-dimensional. Either may be a saddle. One under which a bond of the slab has parted counts apart, as reacted. Reactions, alloying and defects weren't searched for. But for their difference, the energies are of the lower of flat and heaped, and a positive binding is a gain.", "known_errors": "This method missed our own marks against measurements. In r²SCAN+rVV10, dimers' binding on metals had a median error of 47% (0.09 eV; always guessing the measured median gives 34%), too strong in 6 of 14, with the right sign in 10 of 11 changes over 0.1 eV. Lone atoms' binding, nearly all on metals, had a median error of 26% (0.53 eV; always guessing the measured median gives 15%), too strong in 21 of 26, with the right sign in 48 of 62 changes over 0.1 eV. Whether the flat cluster of six is the lower gave the observed wetting in 50 of 59 pairs, and wrongly said 'wets' in 9 and 'does not wet' in 0, while guessing that metals alone are wetted gets 50. No nitride, silica or passivated face was among these. A search of twice the effort from another seed, on 25 random pairs of this sort, ended over 0.1 eV lower for 8 of 129 structures and as much higher for 1 (by at most 1.2 eV, or 11% of that one's binding against free atoms). It found 6 forms that the first hadn't, and missed 3. With a denser mesh (and a metal one layer thicker) or a wider sheet, the binding per atom of 12 clusters of four against free atoms moved by at most 0.09 eV (2%). Heaped less flat moved by at most 0.11 eV (10% of its mean size), but for one case whose new search missed the lowest heap, by 2.0 eV.", "energies_eV": {"heaped less flat, for the whole cluster (positive if flat is lower)": {"r²SCAN+rVV10": 2.29, "RPBE": 1.71, "PBEsol": 2.33}, "binding per atom, against lone adatoms": {"r²SCAN+rVV10": 0.86, "RPBE": 0.69, "PBEsol": 0.77}, "binding of the last atom, against a lone adatom": {"r²SCAN+rVV10": 1.72, "RPBE": 1.38, "PBEsol": 1.55}, "energy per atom over the bulk metal": {"r²SCAN+rVV10": 2.53, "RPBE": 2.25, "PBEsol": 2.71}, "binding per atom, against free atoms": {"r²SCAN+rVV10": 5.05, "RPBE": 4.28, "PBEsol": 5.67}}, "agreement_on_the_sign": {"heaped less flat, for the whole cluster (positive if flat is lower)": "all 3 methods agree", "binding per atom, against lone adatoms": "all 3 methods agree"}, "structures_in_r²SCAN+rVV10": {"surface_cell_ang": [[10.07, 0.0], [5.04, 8.72]], "flat": {"shape": "a line", "raised_atoms": 0, "distances_between_neighbours_ang": [2.36], "each_atom's_nearest_in_the_slab_ang": ["Cu 2.41, Cu 2.44, Cu 2.54", "Cu 2.41, Cu 2.44, Cu 2.56"], "heights_over_the_clean_slab's_highest_atom_but_H_ang": [1.86, 1.87], "largest_move_of_a_slab_atom_but_H_ang": 0.29, "bader_charge_e": -0.58, "atoms'_Hirshfeld_moments_muB": [1.3, 1.3], "moment_of_the_cell_muB": 2.9, "work_function_eV": 4.75, "binding_within_the_cluster_lifted_off_and_frozen_eV": 3.79, "binding_of_that_frozen_cluster_to_the_slab_eV": 6.31, "distance_to_its_periodic_image_ang": 8.1, "atoms_from_its_middle_ang": ["Ir -0.01 -1.18 -0.01", "Ir 0.01 1.18 0.01"], "nearest_slab_atoms_ang": ["Cu 1.02 -2.25 -1.90", "Cu 1.01 2.28 -1.90", "Cu -0.40 0.01 -2.10", "Cu -1.57 -2.17 -1.76", "Cu -1.55 2.20 -1.75", "Cu 2.09 0.01 -1.60"]}, "heaped": {"shape": "a line", "raised_atoms": 1, "distances_between_neighbours_ang": [2.26], "each_atom's_nearest_in_the_slab_ang": ["Cu 4.35", "Cu 2.35, Cu 2.35, Cu 2.59, Cu 2.64"], "heights_over_the_clean_slab's_highest_atom_but_H_ang": [4.0, 1.74], "largest_move_of_a_slab_atom_but_H_ang": 0.23, "bader_charge_e": -0.36, "atoms'_Hirshfeld_moments_muB": [1.9, 0.6], "moment_of_the_cell_muB": 2.9, "work_function_eV": 4.82, "binding_within_the_cluster_lifted_off_and_frozen_eV": 4.04, "binding_of_that_frozen_cluster_to_the_slab_eV": 3.77, "distance_to_its_periodic_image_ang": 10.1, "atoms_from_its_middle_ang": ["Ir 0.00 0.02 1.13", "Ir 0.00 -0.02 -1.13"], "nearest_slab_atoms_ang": ["Cu 1.45 -0.06 -2.97", "Cu -1.46 -0.06 -2.97", "Cu 0.00 2.02 -2.73", "Cu 0.00 -2.13 -2.71"]}}, "lone_adatom": {"binding_against_the_free_atom_eV": {"r²SCAN+rVV10": 4.19, "RPBE": 3.59, "PBEsol": 4.9}, "in_r²SCAN+rVV10": {"each_atom's_nearest_in_the_slab_ang": ["Cu 2.33, Cu 2.33, Cu 2.56, Cu 2.63"], "heights_over_the_clean_slab's_highest_atom_but_H_ang": [1.73], "largest_move_of_a_slab_atom_but_H_ang": 0.22, "bader_charge_e": -0.43, "atoms'_Hirshfeld_moments_muB": [0.9], "moment_of_the_cell_muB": 1.3, "work_function_eV": 4.74}}, "free_atom's_unpaired_electrons": {"r²SCAN+rVV10": 3.0, "RPBE": 3.0, "PBEsol": 3.0}, "bulk_metal_cohesive_energy_eV": {"r²SCAN+rVV10": 7.58, "RPBE": 6.53, "PBEsol": 8.38}, "clean_slab_in_r²SCAN+rVV10": {"work_function_eV": 4.93}, "run_times": ["search for a cluster's structures on the learned potential PET-MAD-S v1.6.0, 2 runs (65 to 66 atoms): 179 to 315 s each on 8 vCPUs (AMD EPYC).", "search for a cluster's structures on the learned potential PET-OMat-S v1.0.0, 2 runs (65 to 66 atoms): 90 to 166 s each on 8 vCPUs (AMD EPYC).", "r²SCAN+rVV10 points of a first look at a cluster (first steps chosen on PET-MAD-S v1.6.0, corrected to them), in the DFT code, 4 runs (65 to 66 atoms): 245 to 393 s each on 8 vCPUs (AMD EPYC).", "r²SCAN+rVV10 points of a first look at a cluster (first steps chosen on PET-OMat-S v1.0.0, corrected to them), in the DFT code, 2 runs (65 to 66 atoms): 243 to 267 s each on 8 vCPUs (AMD EPYC).", "r²SCAN+rVV10 points that relax a cluster, with the search for lower states (first steps chosen on PET-OMat-S v1.0.0, corrected to them), in the DFT code (66 atoms): 817 s on 16 vCPUs (AMD EPYC).", "r²SCAN+rVV10 points that relax a cluster, with the search for lower states (first steps chosen on PET-MAD-S v1.6.0, corrected to them), in the DFT code, 2 runs (65 to 66 atoms): 1,215 to 1,674 s each on 16 vCPUs (AMD EPYC).", "RPBE points that relax a cluster, with the search for lower states (first steps chosen on PET-OMat-S v1.0.0, corrected to them), in the DFT code (66 atoms): 464 s on 16 vCPUs (AMD EPYC).", "PBEsol points that relax a cluster, with the search for lower states (first steps chosen on PET-OMat-S v1.0.0, corrected to them), in the DFT code (66 atoms): 437 s on 16 vCPUs (AMD EPYC).", "r²SCAN+rVV10 single points of a cluster lifted off its slab, with the search for lower states, in the DFT code, 2 runs (2 atoms): 153 to 229 s each on 8 vCPUs (AMD EPYC).", "RPBE points that relax a cluster, with the search for lower states (first steps chosen on PET-MAD-S v1.6.0, corrected to them), in the DFT code, 2 runs (65 to 66 atoms): 388 to 627 s each on 16 vCPUs (AMD EPYC).", "PBEsol points that relax a cluster, with the search for lower states (first steps chosen on PET-MAD-S v1.6.0, corrected to them), in the DFT code, 2 runs (65 to 66 atoms): 378 to 414 s each on 16 vCPUs (AMD EPYC).", "r²SCAN+rVV10 relaxation of a bulk metal in the DFT code, 2 runs (1 atoms): 8 to 12 s each on 8 vCPUs (AMD EPYC).", "r²SCAN+rVV10 relaxation of a clean slab (64 atoms): 299 s on 16 vCPUs (AMD EPYC).", "test of whether clusters break a slab's bonds, on the learned potential PET-MAD-S v1.6.0 (68 atoms): 101 s on 4 vCPUs (AMD EPYC).", "test of whether clusters break a slab's bonds, on the learned potential PET-OMat-S v1.0.0 (68 atoms): 78 s on 4 vCPUs (AMD EPYC).", "RPBE relaxation of a bulk metal in the DFT code, 2 runs (1 atoms): 6 to 9 s each on 8 vCPUs (AMD EPYC).", "RPBE relaxation of a clean slab, 2 runs (64 atoms): 15 to 170 s each on 16 vCPUs (AMD EPYC).", "PBEsol relaxation of a bulk metal in the DFT code, 2 runs (1 atoms): 7 to 8 s each on 8 vCPUs (AMD EPYC).", "PBEsol relaxation of a clean slab, 2 runs (64 atoms): 14 to 159 s each on 16 vCPUs (AMD EPYC).", "r²SCAN+rVV10 single point of a clean slab, with the search for lower states, in the DFT code (64 atoms): 704 s on 16 vCPUs (AMD EPYC).", "r²SCAN+rVV10 states of a free atom in the DFT code (1 atoms): 242 s on 8 vCPUs (AMD EPYC).", "RPBE single point of a clean slab, with the search for lower states, in the DFT code (64 atoms): 152 s on 16 vCPUs (AMD EPYC).", "RPBE states of a free atom in the DFT code (1 atoms): 49 s on 8 vCPUs (AMD EPYC).", "PBEsol single point of a clean slab, with the search for lower states, in the DFT code (64 atoms): 147 s on 16 vCPUs (AMD EPYC).", "PBEsol states of a free atom in the DFT code (1 atoms): 30 s on 8 vCPUs (AMD EPYC)."]}